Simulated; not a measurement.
{"property": "ideal tensile strength", "host": "Ge", "host_structure": "diamond-cubic", "load": "tension along [1 1 1]", "guest": "Zn on 1 of 16 Ge sites", "cell": "Ge15Zn", "series": ["The ideal strength of diamond-cubic Ge in tension along [1 1 1], with a guest on 1 of 16 Ge sites", "The ideal strength of diamond-cubic Ge in tension along [1 1 1], by its share of Zn on Ge sites"], "definition": "The crystal is stretched along [1 1 1], which is z, with its atoms and the other five stresses relaxed. The x axis is along [1 -1 0]. The guests form an ordered, neutral superlattice, whether or not so much would dissolve. Its planes of guests can set the peak, so a random solution's strength may be quite different. The ideal strength is the first peak of the true stress against the engineering strain, along a path that keeps the cell's periodicity and the symmetry that the load leaves. It is an upper bound for a crystal with no defects, and real ones usually fail far below it.", "method": "r²SCAN, PBEsol and RPBE each relaxed the crystal and followed its own path, in VASP 6.6.1 (a patched build), in a cell of 16 atoms with 216 k-points and Gaussian smearing of 0.1 eV. All values are from plane waves to 600 eV and the PAW datasets Ge_d_GW and Zn_GW. Stresses were corrected for the basis's Pulay stress. An optimiser of ours relaxed whatever the load's symmetry leaves free, until what was left should change the stress by about 1% or 0.02 GPa, though a point, even the peak, can be some 6% high where the crystal is about to give way. The highest point was then nudged, within that symmetry, and relaxed again more tightly. A fall of under 2% or 0.1 GPa isn't counted as a peak. The peak is the highest calculated point, so its strain can be off by half a step, and its stress can be about 2% low. HSE06 is a single point at r²SCAN's peak, on 8 k-points. Its stress is the slope of its energy along that path, with r²SCAN's change to the finer mesh added, so it only estimates its own peak. The runs had no spin, and at the highest stress a start from parallel moments found no lower state. With no load, the cell was also relaxed from a shake, which found nothing over 0.015 eV lower. It was then relaxed with each unlike bond of the guest pulled open by 1 Å, which found nothing over 0.01 eV lower. The pure host's path, on its own usual k-mesh, was tested near its highest stress, and further back if it was unstable there. The test took the phonons by finite displacements (Phonopy), at the 16 wavevectors of a supercell of 32 atoms with 54 k-points, and long waves in every direction from the elastic constants under that stress. It misses instabilities at other wavevectors, and any that has healed by that strain. Wavevectors are in the conventional cell's reciprocal vectors. Gaps are those on the k-mesh. There is no spin–orbit coupling, zero-point motion or temperature.", "known_errors": "Values of this sort haven't been checked against measurements. In a sample of cases, a finer k-mesh with less smearing moved most peaks by under 1%, but several metals' by up to 7%. Where a curve pauses, the mesh can also decide whether that pause counts as the first peak, and so change the value severalfold. Single points in a second code, our DFT code, on the same structures gave most peak stresses within 2%, and all over 1 GPa within 6%. Where PBEsol's peak was estimated in the same way as HSE06's, as a test, it missed that functional's own by 1% at the median, but by over 10% in a few cases. With free carriers the first slope is less certain than the peak. On the finer mesh with less smearing it rose by 6% with B in Si, though it didn't move with Si in AlN.", "doubts": ["Some of these results are doubtful; see the notes after them."], "peak_stress_GPa": {"r2SCAN": 14.0, "PBEsol": 13.0, "RPBE": 10.2, "HSE06": 14.3}, "agreement": "The methods span 4.1 GPa, or 32% of their mean size.", "strain_at_the_peak_percent": {"r2SCAN": 20.0, "PBEsol": 18.8, "RPBE": 17.5}, "how_the_path_ends": {"r2SCAN, PBEsol and RPBE": "The stress passes through a smooth peak."}, "earlier_instability": "Whether a distortion that the path forbids sets in earlier wasn't tested. In r²SCAN, in the pure host, no tested phonon or long wave is clearly unstable at a strain of 15.0%, where the stress is 98% of its highest.", "pure_host_peak_stress_on_the_same_k_points_GPa": {"r2SCAN": 14.6, "PBEsol": 13.6, "RPBE": 10.9}, "change_from_the_pure_host_percent": {"r2SCAN": -4.0, "PBEsol": -4.3, "RPBE": -6.0}, "agreement_on_the_change": "The methods agree on the sign. They span 2 percentage points, or 42% of their mean size.", "unstrained_crystal": {"space_group": "F-43m (216)", "conventional_cell_to_which_the_indices_refer_as_a_mean_over_the_supercell": {"r2SCAN": {"a_ang": 5.678}, "PBEsol": {"a_ang": 5.67}, "RPBE": {"a_ang": 5.819}}, "volume_that_the_guest_adds_good_to_about_1_r2SCAN_ang3": -0.5, "structure_r2SCAN": {"cell_ang": [[-4.015, -2.318, 6.557], [4.015, -2.318, 6.557], [0.0, 4.636, 6.557]], "atoms_ang": ["Ge 0.000 0.000 2.424", "Ge 0.000 2.301 3.290", "Ge 0.000 2.351 5.749", "Ge 1.993 -1.151 3.290", "Ge 2.036 -1.176 5.749", "Ge 1.993 1.151 6.545", "Ge 2.012 1.161 9.014", "Ge -1.993 -1.151 3.290", "Ge -2.036 -1.176 5.749", "Ge -1.993 1.151 6.545", "Ge -2.012 1.161 9.014", "Ge 0.000 -2.301 6.545", "Ge 0.000 -2.323 9.014", "Ge 0.000 0.000 9.835", "Ge 0.000 0.000 12.299", "Zn 0.000 0.000 0.000"]}}, "path_r2SCAN": {"columns": ["strain_percent", "stress_GPa", "energy_meV_per_atom", "volume_change_percent", "strain_along_x_percent", "strain_along_y_percent", "the_Ge–Ge_bond_that_stretches_most_ang", "gap_eV"], "rows": ["0.0 | 0.01 | 0.0 | 0.0 | 0.0 | 0.0 | 2.469 | 0.0", "1.0 | 1.16 | 0.9 | 0.6 | -0.2 | -0.2 | 2.484 | 0.0", "2.5 | 2.72 | 5.1 | 1.3 | -0.6 | -0.6 | 2.505 | 0.0", "5.0 | 5.14 | 19.0 | 2.7 | -1.1 | -1.1 | 2.545 | 0.0", "7.5 | 7.56 | 41.3 | 4.3 | -1.5 | -1.5 | 2.591 | 0.0", "10.0 | 9.85 | 71.6 | 6.0 | -1.8 | -1.8 | 2.643 | 0.0", "12.5 | 11.7 | 109.0 | 7.9 | -2.1 | -2.1 | 2.704 | 0.0", "15.0 | 13.2 | 151.7 | 9.9 | -2.2 | -2.2 | 2.774 | 0.0", "17.5 | 13.9 | 198.1 | 11.9 | -2.4 | -2.4 | 2.852 | 0.0", "20.0 | 14.0 | 245.8 | 13.7 | -2.7 | -2.7 | 2.942 | 0.0", "22.5 | 13.5 | 292.1 | 15.2 | -3.0 | -3.0 | 3.034 | 0.0"]}, "path_PBEsol_strain_percent_and_stress_GPa": "0.0 0.07; 1.0 1.01; 2.5 2.46; 5.0 4.74; 7.5 6.94; 10.0 9.0; 12.5 10.7; 15.0 12.0; 17.5 12.8; 18.8 13.0; 20.0 12.9; 22.5 12.8; 25.0 12.7", "path_RPBE_strain_percent_and_stress_GPa": "0.0 0.03; 1.0 0.83; 2.5 2.21; 5.0 4.04; 7.5 6.06; 10.0 7.54; 12.5 8.92; 15.0 9.84; 17.5 10.2; 20.0 10.0; 22.5 9.72", "at_the_highest_stress_r2SCAN": {"space_group": "R3m (160)", "stresses_xx_yy_zz_yz_xz_xy_GPa_tension_positive": [0.01, 0.01, 14.0, 0.0, 0.0, 0.0], "bonds_in_the_cell_with_their_lengths_unstrained_and_here_ang": ["3 Ge–Ge: 2.47 to 2.94", "1 Ge–Ge: 2.46 to 2.89", "3 Ge–Ge: 2.46 to 2.78", "4 Ge–Zn: 2.42 to 2.62", "6 Ge–Ge: 2.46 to 2.53", "6 Ge–Ge: 2.46 to 2.48", "6 Ge–Ge: 2.47 to 2.49", "3 Ge–Ge: 2.47 to 2.48"], "structure": {"cell_ang": [[-3.909, -2.257, 7.868], [3.909, -2.257, 7.868], [0.0, 4.513, 7.868]], "atoms_ang": ["Ge 0.000 0.000 2.893", "Ge 0.000 2.223 3.984", "Ge 0.000 2.292 6.759", "Ge 1.925 -1.111 3.984", "Ge 1.985 -1.146 6.759", "Ge 1.951 1.126 7.877", "Ge 1.966 1.135 10.819", "Ge -1.925 -1.111 3.984", "Ge -1.985 -1.146 6.759", "Ge -1.951 1.126 7.877", "Ge -1.966 1.135 10.819", "Ge 0.000 -2.253 7.877", "Ge 0.000 -2.271 10.819", "Ge 0.000 0.000 11.824", "Ge 0.000 0.000 14.713", "Zn 0.000 0.000 0.273"]}}, "gaps_there_on_HSE06's_mesh_eV": {"HSE06": 0.0, "r2SCAN": 0.0}, "notes_on_the_results": {"doubts": ["HSE06's estimate is rough, since on its coarser k-mesh the same estimate of r²SCAN's own stress is 23% off."]}, "run_times": ["r²SCAN relaxation of the crystal, in VASP, 2 runs (2 atoms): 35 to 154 s each on 16 vCPUs (AMD EPYC).", "r²SCAN relaxations of the crystal with its guest, in VASP (16 atoms): 4,387 s on 32 vCPUs (AMD EPYC).", "r²SCAN relaxation of the crystal, in VASP (16 atoms): 7,819 s on 32 vCPUs (AMD EPYC).", "r²SCAN relaxations along the path, in VASP, 9 runs (16 atoms): 1,301 to 4,586 s each on 32 vCPUs (AMD EPYC, Intel Xeon).", "r²SCAN relaxations along the path, in VASP, 3 runs (2 atoms): 599 to 1,359 s each on 16 vCPUs (AMD EPYC).", "r²SCAN phonons and stiffness of the unstrained crystal, in VASP (32 atoms): 3,230 s on 32 vCPUs (AMD EPYC).", "r²SCAN phonons and stiffness of the strained crystal, in VASP (32 atoms): 3,542 s on 32 vCPUs (AMD EPYC).", "r²SCAN single point at the peak, and a trial of moments, in VASP (16 atoms): 1,723 s on 32 vCPUs (AMD EPYC).", "HSE06 single point at the peak, in VASP (16 atoms): 2,568 s on 32 vCPUs (AMD EPYC).", "r²SCAN single point at the peak, in VASP (16 atoms): 154 s on 32 vCPUs (AMD EPYC).", "PBEsol relaxation of the crystal, in VASP (16 atoms): 269 s on 32 vCPUs (AMD EPYC).", "PBEsol relaxations along the path, in VASP, 7 runs (16 atoms): 1,366 to 1,929 s each on 32 vCPUs (AMD EPYC, Intel Xeon).", "PBEsol relaxation of the crystal, in VASP (2 atoms): 47 s on 16 vCPUs (AMD EPYC).", "PBEsol relaxations along the path, in VASP (2 atoms): 246 s on 16 vCPUs (AMD EPYC).", "RPBE relaxation of the crystal, in VASP (16 atoms): 552 s on 32 vCPUs (AMD EPYC).", "RPBE relaxations along the path, in VASP, 5 runs (16 atoms): 1,184 to 1,778 s each on 32 vCPUs (AMD EPYC).", "RPBE relaxation of the crystal, in VASP (2 atoms): 286 s on 16 vCPUs (AMD EPYC).", "RPBE relaxations along the path, in VASP (2 atoms): 267 s on 16 vCPUs (Intel Xeon)."]}